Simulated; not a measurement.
{"reaction": "CoCp(CO) + SiH(OSiH3)3 → CoH(Si(OSiH3)3)Cp(CO)", "site": "SiH(OSiH3)3 stands for a hydride. The surface is silica.", "fragment": "CoCp(CO) is a fragment of the precursor CoCp(CO)2, and the cost of making it is left out.", "what": "Oxidative addition. It breaks H–Si, and makes Co–H and Co–Si.", "abbreviations": {"Cp": "cyclopentadienyl, C5H5"}, "about": "In area-selective deposition, unwanted growth often starts at a few sites or flaws of the surface that should stay bare. This is one first reaction at such a site, of a precursor, a fragment of one, an inhibitor, a co-reactant or a by-product. The second reactant is a small molecule that stands for one site of a surface, and its other groups only cap the bonds that would go on into the solid. It's free in the gas, so it lacks the solid's stiffness, crowding and neighbouring sites, and a cap that bends round and binds can set a value or a trend. Each molecule is taken as a monomer, though some dimerise, as many of Al's do. The entropies and rates are those of two free molecules, so they don't give a chance of sticking to a surface. The reaction was listed by rule, so the same pair may react faster in another way, and its molecules may never have been made. A complex may be held by a cap, and needn't be the lowest. Formulas show which atoms were joined at the start, and no multiple bonds.", "method": {"program": "PySCF 2.15.1, in Gaussian basis sets with density fitting. Elements beyond Kr have scalar-relativistic core potentials, and lighter ones no relativity.", "search": "The learned potential OrbMol-v2 searched each molecule's shapes, conformers and spins. It sought the path from random guesses with the bonds half made, and by drawing the free molecules together, and followed each saddle down on both sides. Isomers of one complex are taken to interconvert freely.", "structures": "The lowest few forms of each molecule and the lowest path's saddles were relaxed in ωB97X-D3(BJ), in def2-TZVP with def2-SVP on C and H. So were that path's intermediates, and the reactants' complex and the deepest one where the potential binds them by over 34 kJ/mol, in one whole spin. That functional also gave the harmonic vibrations (by finite differences), the dipoles, the Mayer bond orders and the Hirshfeld charges, whose free atoms are spherical, spin-restricted Hartree–Fock ones.", "energies": "Single points on those structures in def2-TZVPD, with no counterpoise correction. ωB97M-V is the main method, and each molecule has the spin that is lowest in it. Open shells are unrestricted, and so is a singlet saddle, pair's complex or molecule with a partly filled d shell, where ωB97X-D3(BJ) finds that lower. Those states were tested for stability only in that functional, from which the others start. The d⁰ molecules of Cr, Ru and Os were tested too, unless a doubt says otherwise, but are taken as open shells only where all four functionals prefer that by 8 kJ/mol or more, since exact exchange favours it. Other singlet molecules are restricted and untested. r²SCAN has no exact exchange, and usually puts barriers too low. Spin–orbit coupling is left out, but for the levels of free O, OH and halogen atoms, which are from separate first-order PBE0 runs in our DFT code.", "thermal_terms": "Ideal gases at 1 bar, of rigid rotors with unscaled harmonic vibrations, each in one conformer. The entropy of modes under about 100 cm⁻¹ is damped by Grimme's formula. All the methods share these terms.", "rates": "Transition-state theory from the free reactants over each saddle, with Eckart's tunnelling. That is in series with their meeting, as hard spheres 5 Å across, and with the products' parting, by detailed balance with such a meeting (or for a single product, with its falling apart at kT/h). They're forward rates, in the limit of high pressure, with any complex in a steady state. An error of 10 kJ/mol changes one eightfold at 300 °C. The shared entropies' error can be tenfold too, and isn't in the spread."}, "known_errors": ["Against measurements on small molecules, ωB97M-V missed three of our five marks. Its reaction enthalpies are off by 7 kJ/mol on average (8%) in 27 cases with no transition metal, which passed, and by 20 (24%) in 14 with one, which missed. Its 16 rates of abstraction are off threefold on average, which passed. Its 12 other rates are off twentyfold, and their changes between like cases by 106%, which missed. The worst are its only two of transition metals: Ti(NMe2)4 with NH3 is ten million times too slow, for no known reason, and Fe(CO)4 with H2, which changes spin, 20,000 times too fast. Its 20 activation energies are off by 7 kJ/mol (42%), which missed. In that order CCSD(T), which lacks that Ti case, is off by 6%, 16%, elevenfold, eightfold and 21%. Four more cases have no calculated rate. Nearly all the rates are of silanes and germanes, and none is of Mo, W, Ru, Rh or Ir, nor of an exchange between centres, a silylation, an addition to an oxo or a transfer of O.", "In 47 random cases with a rate, most of them small, a separate search from other random starts gave one over ten times higher in 1 (2%), by 300,000 times, and over ten times lower in 2.", "DFT refines only the potential's lowest saddle for a stage, unless that fails. ", "No site's model was checked against a measurement on a surface. So a small difference between two sites may be chance."], "molecules": {"CoCp(CO)": {"spin": "triplet", "charges_e": ["Co +0.15"], "dipole_D": 1.0, "symmetry_number": 1}, "SiH(OSiH3)3": {"spin": "singlet", "reacting_bonds": ["H–Si 1.47 Å, order 0.97"], "dipole_D": 0.9, "symmetry_number": 3}, "CoH(Si(OSiH3)3)Cp(CO)": {"spin": "singlet", "reacting_bonds": ["Co–H 1.47 Å, order 0.65", "Co–Si 2.17 Å, order 0.78"], "charges_e": ["Co -0.02"], "dipole_D": 3.15, "symmetry_number": 1}}, "the_parted_bond_in_the_product": "H–Si 1.95 Å, order 0.26", "reaction_enthalpy_at_298_K_kJ_mol": {"ωB97M-V": -82.0, "PW6B95-D3(BJ)": -72.5, "PBE0-D3(BJ)": -83.0, "r²SCAN-D4": -133.1, "range": "60.6 kJ/mol, 65% of their mean size", "signs": "agree"}, "of_which_zero_point_kJ_mol": 8.6, "reaction_entropy_at_298_K_J_mol_K": -215.3, "ωB97M-V_reaction_free_energy_at_1_bar_kJ_mol": {"100 °C": -1.4, "200 °C": 20.3, "300 °C": 41.8, "400 °C": 63.2}, "paths": [{"whole_spin": "singlet", "tries": 88, "path": "The lowest found. A lower one may exist.", "stages": [{"no_barrier": "On the potential the free reactants can fall together into the product with no barrier. ωB97X-D3(BJ) single points at 20 places on that approach, from +72 to -101 kJ/mol over those molecules in their lowest spins, show none over 4 kJ/mol, though one between two of them wouldn't show, and that functional and basis tend to bind more than ωB97M-V does."}]}, {"whole_spin": "triplet", "tries": 276, "path": "None was found, which doesn't show that the reaction is slow.", "lowest_complexes_found": [{"what": "the reactants' complex", "enthalpy_over_the_free_reactants_at_298_K_kJ_mol": {"ωB97M-V": -43.7, "PW6B95-D3(BJ)": -45.3, "PBE0-D3(BJ)": -40.5, "r²SCAN-D4": -44.3, "range": "4.8 kJ/mol, 11% of their mean size", "signs": "agree"}, "entropy_at_298_K_J_mol_K": -189.9, "parting": ["H–Si 1.47 Å, order 0.99"], "forming": ["Co–H 3.80 Å, order 0.00", "Co–Si 3.33 Å, order 0.02"], "other_bonds_between_the_two": ["Co–Si 2.96 Å, order 0.17", "Co–H 1.90 Å, order 0.17"], "charge_on_the_first_reactants_atoms_e": -0.09, "spin_on_them": 1.91}]}], "rates": {"whole_spin": "singlet", "no_saddle": "The methods enter only by the reaction's free energy, so their agreement says nothing of the rate's error.", "°C": [100, 200, 300, 400], "log10_rate_constant_cm3_per_molecule_and_s": {"ωB97M-V": [-9.6, -9.6, -10.0, -10.8], "PW6B95-D3(BJ)": [-9.6, -9.8, -10.7, -11.5], "PBE0-D3(BJ)": [-9.6, -9.6, -9.9, -10.7], "r²SCAN-D4": [-9.6, -9.6, -9.5, -9.5], "range": [0.0, 0.2, 1.2, 2.0]}, "ωB97M-V_log10_chance_per_collision": [0.0, 0.0, -0.5, -1.3], "ωB97M-V_limited_at_300_°C_by": "the product's own free energy, as it can't fall apart faster than kT/h, so this is only a ceiling"}, "doubts": ["Some of these results are doubtful; see the notes after them."], "notes_on_the_results": {"doubts": ["The rate is the singlet path's, which the reactants in their lowest spins can reach only by a change of spin. That crossing wasn't calculated, and can make it far slower.", "In the product the parted bond is only 0.48 Å longer than it was, so some of it remains, as a bridge or as in a σ complex."]}, "run_times": ["search over shapes, conformers and spins, with the learned potential OrbMol-v2, 2 runs (13 to 17 atoms): 54 to 73 s each on 4 vCPUs (AMD EPYC).", "ωB97X-D3(BJ) relaxations and vibrations, and single points in four functionals, in PySCF, 2 runs (13 to 17 atoms): 1,118 to 1,400 s each on 8 vCPUs (AMD EPYC).", "search over shapes, conformers and spins, with the learned potential OrbMol-v2 (30 atoms): 312 s on 16 vCPUs (AMD EPYC).", "ωB97X-D3(BJ) relaxations and vibrations, and single points in four functionals, in PySCF (30 atoms): 8,262 s on 32 vCPUs (AMD EPYC).", "search for a reaction's path, with the learned potential OrbMol-v2, 3 runs (30 atoms): 691 to 2,908 s each on 16 vCPUs (AMD EPYC, Intel Xeon).", "ωB97X-D3(BJ) single points along a path, in PySCF (30 atoms): 5,078 s on 32 vCPUs (Intel Xeon).", "ωB97X-D3(BJ) relaxation of a complex, its vibrations, and single points in four functionals, in PySCF (30 atoms): 12,845 s on 32 vCPUs (AMD EPYC)."]}